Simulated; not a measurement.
{"formula": "CdInSbSe", "space_group": "R3m", "property": "Raman spectrum", "method": {"name": "harmonic modes at Γ, from force constants by displacements in r²SCAN+rVV10, and Born charges and Raman tensors by perturbation theory in r²SCAN, with Placzek's formula for a powder's areas at 532 nm and 300 K, off resonance", "program": "The DFT code, with our own scripts for the modes, their symmetries and their areas", "known_error": "In our tests on 40 insulators, half of 110 measured Raman lines were met within 1.4%, and nine in ten within 7%."}, "notes": ["Strongest means of largest area. Widths aren't calculated, and a narrow line may stand taller.", "Only a few kinds of bond are examined in naming a mode's motion, so it may also stretch others.", "Stability away from Γ wasn't calculated.", "The remaining notes are on the crystal's structure and ground state.", "With spin–orbit coupling a gap in r²SCAN+rVV10 is usually too narrow, so it needn't be nearer the real one than the gap without."], "caution": "Some of these results are doubtful; see the notes after them.", "values": {"lines_allowed_by_symmetry": 6, "strongest_line_cm-1": null, "strongest_line_percent_of_area": null, "strongest_line_efficiency_1e-9_per_cm_per_sr": null, "total_efficiency_1e-9_per_cm_per_sr": null, "lines": [{"frequency_cm-1": 32, "symmetry": "E", "area_percent_of_strongest": null, "kinetic_energy_and_motion": "Cd 38%, In 22%, Sb 22%"}, {"frequency_cm-1": 122, "symmetry": "A1", "area_percent_of_strongest": null, "kinetic_energy_and_motion": "Cd 48%, In 27%, Se 21%"}, {"frequency_cm-1": 144, "symmetry": "E", "area_percent_of_strongest": null, "kinetic_energy_and_motion": "Se 64%, Cd 36%; stretches Cd–Se"}, {"frequency_cm-1": 164, "symmetry": "A1", "area_percent_of_strongest": null, "kinetic_energy_and_motion": "Sb 67%, Cd 26%"}, {"frequency_cm-1": 187, "symmetry": "A1", "area_percent_of_strongest": null, "kinetic_energy_and_motion": "Se 58%, In 42%; stretches In–Se"}, {"frequency_cm-1": 191, "symmetry": "E", "area_percent_of_strongest": null, "kinetic_energy_and_motion": "In 51%, Sb 49%"}], "optical_modes_by_where_symmetry_allows_them": {"Raman and infrared": "3A1 + 3E"}, "mean_electronic_permittivity": null}, "structure": {"cell": {"a": 4.493, "c": 21.742}, "sites": [["Cd", "3a", 0, 0, 0], ["In", "3a", 0, 0, 0.506], ["Sb", "3a", 0, 0, 0.1282], ["Se", "3a", 0, 0, 0.6278]], "relaxed_in": "r²SCAN+rVV10", "starting_structure": "a guess, made by putting other elements into a structure that a learned potential had relaxed, and scaling its cell"}, "ground_state": {"method": "r²SCAN+rVV10", "program": "dft", "energy_above_hull_meV_per_atom": 35, "magnetic_order": "none"}, "notes_on_the_results": {"notes": ["In r²SCAN+rVV10 the crystal has almost no gap, so any laser would be in resonance.", "In r²SCAN+rVV10 the least direct gap is only 0.11 eV, under our limit of 0.3 eV, below which the response to a field may not be converged.", "In r²SCAN+rVV10 the least direct gap is only 0.11 eV, under our limit of 0.7 eV, below which a response of third order depends strongly on the gap, and may not be converged. So the lines' areas, the permittivity and any longitudinal frequency are unsettled, and nothing that rests on them counts as a value.", "Its lines under 50 cm⁻¹ aren't counted among the strongest, in the shares or in the efficiencies. They lie close to the laser's own line, and their areas go nearly as the inverse square of an unsure frequency. As calculated, and in percent of the strongest line above 50 cm⁻¹, the area is under 1 at 32 cm⁻¹.", "By the unsettled areas, the line of largest area above 50 cm⁻¹, at 122 cm⁻¹ and of symmetry A1, has an efficiency of 407105 × 10⁻⁹ per cm and steradian, and 56% of the area of all the transverse lines above 50 cm⁻¹. Together, they have 725381 × 10⁻⁹ per cm and steradian.", "In the vibration at 122 cm⁻¹, with the largest move of an atom taken as 0.1 Å, the first-order changes of length include +0.06 Å for Cd–Se (2.73 Å long), −0.04 Å for In–Sb (2.77 Å long) and −0.07 Å for Cd–Sb (2.79 Å long).", "With a least direct gap of only 0.11 eV in r²SCAN+rVV10, the Raman strengths are rough, and in our test a gap of 1.2 eV gave ZnO the wrong strongest line. They grow fast as a gap narrows, so any error in the gap shows in them, and a laser of 2.33 eV that is near the real gap, or above it, gives other strengths, by resonance.", "Polar modes are given at their transverse frequencies, with only the Raman area that is scattered within about 15 cm⁻¹ of those. Their longitudinal and oblique waves scatter at other frequencies, up to 208 cm⁻¹, and are left out of the lines, the total and the shares.", "Spin–orbit coupling, which this spectrum leaves out, closes the crystal's calculated gap, and if it closes the real one these values don't hold.", "The remaining notes are on the crystal's structure and ground state.", "In r²SCAN+rVV10, a gap as narrow as this crystal's is often half the real one, or less."]}, "run_times": {"this_property": ["r²SCAN+rVV10 finite-difference Γ-point phonons with their ground state (4 atoms, 338 k-points): 26 s on 16 vCPUs (AMD EPYC).", "r²SCAN+rVV10 finite-difference Γ-point phonons with their ground state (4 atoms, 1,323 k-points): 60 s on 16 vCPUs (AMD EPYC).", "r²SCAN DFPT permittivity and Born charges with their ground state (4 atoms, 338 k-points, 8,000-point k-mesh for the density and further k-points of its own for the field's response): 90 s on 16 vCPUs (AMD EPYC).", "r²SCAN DFPT Raman tensors and χ⁽²⁾ with their ground state (4 atoms, 5×5×5 k-mesh, 16×16×16 k-mesh for the density and further k-points of its own for the field's response): 10 min on 16 vCPUs (AMD EPYC).", "Together these used 3.5 vCPU-hours."]}}